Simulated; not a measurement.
{"series": "Paramagnetic pairs with an interstitial H in germanium, at the charge 0", "what_changes": "its partner (a small v is a vacancy)", "about": "These values are gathered from the members' own records, and the series may have further members that aren't given here. A pair of members is compared in the methods that have both. The methods disagree on it if two put it in opposite orders, each by more than any stated margin, and it's otherwise too close to tell if one is within that margin. Signs are counted likewise. A percentage is null where the mean size is within the margin. Agreement between methods doesn't show that they're right.", "quantities": [{"quantity": "the principal hyperfine coupling of ⁷³Ge, for the shell and along the axis where it's largest in HSE06, in MHz", "methods_and_checks": ["These are calculated by DFT in VASP, in HSE06, a dielectric-dependent PBE0, r²SCAN and PBEsol, all at HSE06's static structure, with no spin–orbit coupling. Even in the hybrids, a small isotropic part can be off by tens of per cent or more for that reason, as each record's tests on radicals show. Each cell has one k-point. For the same spin density a coupling goes as 1/S. Against measured couplings, HSE06's median error in size was 7% for nuclei other than transition-metal guests' own, which passed our check, and 39% for those, which missed it: d³ and d⁵ ions were too small, and the d⁷ and d⁸ ions of Co, Ni and Cu too large."], "members": [{"member": "C_Ge, S = 1/2", "HSE06": -124.0, "DD-PBE0": -99.1, "r²SCAN": -119.0, "PBEsol": -83.7}, {"member": "Si_Ge, S = 1/2", "note": "never the lowest charge; its spin is spread widely. In PBEsol this coupling differs between the one k-point and a mesh by 16% of the larger.", "HSE06": -104.0, "DD-PBE0": -54.9, "r²SCAN": -86.3, "PBEsol": -39.5}, {"member": "Sn_Ge, S = 1/2", "note": "its one k-point may be rough; never the lowest charge. In PBEsol this coupling differs between the one k-point and a mesh by 19% of the larger.", "HSE06": -29.4, "DD-PBE0": -27.5, "r²SCAN": -29.2}, {"member": "v_Ge, S = 1/2", "note": "its one k-point may be rough; its spin is spread widely. In PBEsol this coupling differs between the one k-point and a mesh by 56% of the larger.", "HSE06": -201.0, "DD-PBE0": -156.0, "r²SCAN": -177.0, "PBEsol": -135.0}]}]}